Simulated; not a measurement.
{"property": "local vibrational modes of a defect", "host": "zinc-blende CdTe", "formula": "CdTe", "defect": "Ag on a site of Cd paired with Cl on a site of Te", "symbol": "Ag_Cd–Cl_Te", "charge": "0", "space_group_of_the_host": "F-43m", "series": ["Local modes of Cl on a site of Te paired with another defect, in zinc-blende CdTe", "Local modes of Ag_Cd–Cl_Te in zinc-blende CdTe, by charge", "Local modes of Ag_Cd–Cl_Te(0) across hosts"], "method": "Every value is calculated by DFT, and not measured, in the plane-wave PAW program VASP 6.6.1, and is in the meta-GGA r²SCAN unless it's under another method's name. The cell has 64 sites, on the lattice of r²SCAN in our DFT code, with a shifted 2×2×2 k-mesh, a cutoff of 500 eV and the PAW files Ag_sv_GW, Cd_GW, Cl_GW and Te_GW. Each run began with a rough one in PBEsol. The form and spin that it starts from were the lowest at this charge in HSE06, in a search of many sites, shapes and spins in our DFT code, on an earlier build, in which this charge is stable for some Fermi levels. That leaves out states whose carrier spreads into the host's bands. Such a search misses a lower form in about 4% of cases. r²SCAN relaxed that start, and moved the light atom (Cl#1) by ±0.02 Å along three axes. The other force constants began as the perfect supercell's in r²SCAN, with guessed springs for new bonds. Those that a local mode needs were then calculated, by further moves along it, until at least 95% of it lay along calculated moves. That analysis is by our own code. To compare methods, r²SCAN, the screened hybrid HSE06 and the GGAs PBEsol and RPBE were each set to relax the defect in a cell of 64 sites with one k-point, and to move one light atom there along its stiffest axis. All keep that one lattice. Each method's own would change its values. There is no dispersion term, spin–orbit coupling, temperature or zero-point expansion of the lattice.", "lab_check": "For modes of heavier atoms, r²SCAN passed a check against 45 measured lines in semiconductors, with none in an oxide. It found no mode for one. Its harmonic values of the rest were 2.0% off on average and 9% at worst, and its changes between defects in one host were 8% off, with the right sign in 269 of the 270 that were over 3%. HSE06 was about 2% off, and PBEsol and RPBE 3 to 4% too low. Over both H and heavier atoms, 45 isotope shifts were 4.6% off. Most of the measured lines were read in abstracts, reviews and tables, and no mode in a gap of the host's bands was among them.", "known_error": "No larger cell was tried in this host. In silicon, a cell of this size with this k-mesh mostly gave wavenumbers up to 3% lower than one of 216 sites, and another structure for H beside Pt or Ag. Harder PAW files at 950 eV changed 115 defects' modes by 0.5% on average and 7% at most. Moving every atom changed three defects' by at most 0.2%. A mode near a band's edge can count as local in one cell and not in another, and one can be missed if it's weakly localised, above all in a gap, or if it lies mostly on a displaced neighbour. Under 1,000 cm⁻¹ HSE06's values, which come from its forces, are now and then rough. ", "definitions": "A local mode here lies outside the perfect crystal's phonon bands (over 1% above their top, or in a gap and 2.5% clear of them), and has at least 30% of its kinetic energy on the light atoms and their neighbours. The defect's other atoms may have modes of their own, which are given apart, and only where they were calculated and lie over 2% above the bands. The point group is that of the atoms within about 3 Å of the defect, to 0.05 Å. Modes that it makes degenerate are given as one, at their mean, since the cell's shape and its k-points can split them, and can lower the point group too. Wavenumbers are harmonic unless they're called anharmonic, and are for each element's commonest isotope. Whether a mode shows in infrared absorption or Raman scattering isn't calculated. A light atom's force constants and own wavenumbers are with every other atom held, along its three principal axes, and aren't lines of a spectrum. Its quartiles are those of the wavenumbers among which its kinetic energy along that axis is shared once all atoms move. Inside the host's bands these are rough, since they rest mostly on the perfect crystal's force constants, and are no sharp lines. A small v is a vacancy.", "structure_in_r²SCAN": {"shape": "One Ag lies 0.53 Å from a 4-fold site of Cd, with 3 Te at 2.72 Å. One Cl lies 0.38 Å from a 4-fold site of Te, with 3 Cd at 2.75 to 2.76 Å. Those two atoms are 3.75 Å apart.", "point_group": "C3v", "atoms_Å": {"Cl#1": "0.000 0.000 0.000", "Cd#2": "1.839 -1.451 1.450", "Cd#3": "-1.453 1.842 1.451", "Cd#4": "-1.453 -1.452 -1.843", "Ag#5": "2.161 2.163 -2.163"}, "largest_force_left_eV/Å": 0.008}, "electrons_in_r²SCAN": {"net_spin_μB": 0, "least_gap_within_one_spin_at_the_k_point_eV": 1.87, "energies_of_other_net_spins_above_it_unrelaxed_with_64_sites_and_one_k_point_eV": {"2 μB": 1.91}}, "top_of_the_host's_phonon_bands_in_r²SCAN": "158 cm⁻¹, from the force constants of a perfect cell of 216 sites. Those lack the long-range field of the longest longitudinal optical waves, which may lie higher, or in a gap. Without that field a gap among the optical bands can also close, and a mode in it then isn't listed.", "local_modes": "In r²SCAN none was found about Cl#1, whose motion is shared among the host's own modes, or only weakly localised.", "light_atoms_in_r²SCAN": [{"atom": "Cl#1", "neighbours_Å": {"Cd#2": 2.755, "Cd#3": 2.758, "Cd#4": 2.76}, "principal_axes": [{"axis": "0.79 -0.58 0.22", "force_constant_eV/Å²": 2.34, "own_wavenumber_cm⁻¹": 135, "quartiles_cm⁻¹": [120, 140, 150]}, {"axis": "0.21 0.58 0.79", "force_constant_eV/Å²": 2.28, "own_wavenumber_cm⁻¹": 133, "quartiles_cm⁻¹": [120, 130, 140]}, {"axis": "0.58 0.57 -0.57", "force_constant_eV/Å²": 1.12, "own_wavenumber_cm⁻¹": 93, "quartiles_cm⁻¹": [80, 100, 110]}]}], "own_wavenumber_of_Cl#1_along_its_stiffest_axis": {"by_method_with_64_sites_and_one_k_point_cm⁻¹": {"r²SCAN": 136, "HSE06": 128, "PBEsol": 129, "RPBE": 135}, "methods'_range_as_%_of_their_mean": 5.5}, "bonds_by_method_with_64_sites_and_one_k_point_Å": {"mean from Cl#1 to Cd#2, Cd#3 and Cd#4": {"r²SCAN": 2.758, "HSE06": 2.769, "PBEsol": 2.757, "RPBE": 2.773}}, "host_crystal": {"primitive_cell_Å": ["3.2787 -3.2787 0.0000", "-3.2787 0.0000 -3.2787", "3.2787 3.2787 0.0000"], "supercell_matrices": {"64 sites": [[-2, -4, -2], [-2, 0, 2], [-2, 0, -2]]}}, "run_times": ["r²SCAN relaxation, force constants and local modes, in VASP, in the small cell, on a 2×2×2 k-mesh (64 atoms): 2,285 s on 32 vCPUs (AMD EPYC).", "r²SCAN relaxation and displacements, in VASP, in the small cell (64 atoms): 640 s on 32 vCPUs (AMD EPYC).", "HSE06 relaxation and displacements, in VASP, in the small cell (64 atoms): 2,885 s on 32 vCPUs (Intel Xeon).", "PBEsol relaxation and displacements, in VASP, in the small cell (64 atoms): 296 s on 32 vCPUs (Intel Xeon).", "RPBE relaxation and displacements, in VASP, in the small cell (64 atoms): 344 s on 32 vCPUs (Intel Xeon).", "r²SCAN single point at another spin, in VASP, in the small cell (64 atoms): 258 s on 32 vCPUs (AMD EPYC)."]}